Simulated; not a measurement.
{"material": "I-42m NiSi₃P₄(101) on Pnna BiTaO₄(010)", "family": "junctions of semiconductors and insulators", "design": {"substrate": "BiTaO4", "film": "NiSi3P4", "fit": 1}, "method": "One abrupt interface between two stoichiometric slabs in vacuum, at 0 K, with the film strained to the substrate. Indices are on the axes of each space group's standard setting. Each crystal was relaxed beforehand in r²SCAN+rVV10 in VASP. The learned potential PET-MAD ranked its faces and endings, and with D3 chose the arrangement, and but for magnetic metals and some other magnets set the film's thinning and inner displacements and each slab's far face, which DFT holds as they are. r²SCAN+rVV10 in our DFT code (PAW, 480 eV, dipole correction) relaxed up to 6 Å on each side of the interface, and the same atoms of each slab alone, for up to three pairs of endings. The values are those of the pair with the highest work of separation less the cost of its two cuts, which is the potential's less what the bare slabs gain in DFT. Band edges are those of the unstrained bulk crystals in HSE06, plus any spin–orbit shift from r²SCAN in VASP, lined up by the atoms' potentials in each slab's middle, and followed to the interface along any field there.", "check_against_measurements": {"summary": "The valence offsets were compared with published measurements on 103 pairs, whatever face was measured, and the conduction offsets on 40, many of them derived from measured gaps. They were 0.91 and 0.93 eV off (root mean square). Half of the valence offsets were within 0.38 eV, but 19 missed by over 1 eV, and the worst by 3.9 eV. Sorted afterwards, those with a face that is said to be made neutral by a partly filled plane, or with a warning of a field, did no better than predicting no change, and those with a gap of over 6 eV were about 1.2 eV off. The work and the dipole are unchecked. About a fifth of the library was added after this comparison: most of its magnets, ordered alloys and semimetals, every crystal of over 24 atoms, and those with Pr, Nd or a noble gas.", "properties": {"valence offset": {"bar": "missed, with a mean error in a change of 0.92 eV, against a bar of 0.35 and 1.76 for predicting no change", "least_change_taken_as_resolved": "0.95 eV"}, "conduction offset": {"bar": "missed, with a mean error in a change of 0.70 eV, against a bar of 0.35 and 1.42 for predicting no change", "least_change_taken_as_resolved": "0.95 eV"}}}, "known_limit": "Our DFT code often warns that a k-mesh, which is shifted off Γ, lacks the crystal's symmetry. For 107 bulk crystals with that warning, the HSE06 gaps were within 0.1 eV of VASP's. Its effect on the slabs is untested.", "warnings": ["Nothing tests how far the two crystals would react in time, or whether this interface could be grown. Other faces, endings or oxygen contents can give very different values."], "caution": "Some of these results are doubtful; see the notes after them.", "substrate": {"formula": "BiTaO4", "space_group": "Pnna", "lattice_lengths_A": [5.634, 11.756, 4.963], "face": "(010)", "cells_in_the_ending": 1, "outer_planes_before_relaxing": "Bi, O₂ at 1.1 Å, O₂ at 2.3 Å, Ta₂ at 2.9 Å (the cut goes through a plane of Bi₂, and leaves it partly filled, with Bi)", "on_the_relaxed_bare_face": "each element's outermost atom lies at a depth of 0.0 Å for Bi, 0.4 Å for O and 2.2 Å for Ta", "hse06_gap_eV": 4.21, "r2scan_rvv10_gap_without_spin_orbit_coupling_eV": 3.47, "spin_orbit_coupling_included": true, "bare_ionisation_energy_eV": 5.96, "bare_electron_affinity_eV": 1.75}, "film": {"formula": "NiSi3P4", "space_group": "I-42m", "lattice_lengths_A": [5.155, 5.155, 10.338], "face": "(101)", "cells_in_the_ending": 2, "outer_planes_before_relaxing": "Si, P₂ at 0.6 Å, Si₂ at 1.2 Å, P₂ at 1.7 Å", "on_the_relaxed_bare_face": "each element's outermost atom lies at a depth of 0.0 Å for P, 0.9 Å for Si and 2.2 Å for Ni", "note": "The lattice lengths are the unstrained crystal's, and the bare levels the strained film's.", "hse06_gap_eV": 0.91, "r2scan_rvv10_gap_without_spin_orbit_coupling_eV": 0.42, "spin_orbit_coupling_included": false, "bare_ionisation_energy_eV": 5.29, "bare_electron_affinity_eV": 4.37}, "fit": "2 cells of NiSi₃P₄(101) on 2 of BiTaO₄(010), with [010] along [001], in 55.9 Å² and 176 atoms; the film is strained by −2.5% and −3.7% in the plane and +3.0% along its normal", "values": {"valence_offset_eV": 2.55, "conduction_offset_eV": -0.75, "work_of_separation_J_per_m2": 1.3, "shortest_distance_across_A": 1.61, "interface_dipole_eV": 1.87, "alignment": "straddling (type I), with the lower conduction edge in NiSi₃P₄ and the higher valence edge in NiSi₃P₄"}, "standard_errors": {}, "definitions": {"valence_offset_eV": "The film's valence edge less the substrate's.", "conduction_offset_eV": "The film's conduction edge less the substrate's.", "work_of_separation_J_per_m2": "The energy to part the interface into two relaxed slabs, with the film still strained.", "shortest_distance_across_A": "The shortest distance between an atom of the substrate and one of the film.", "interface_dipole_eV": "How far joining raises the film's levels against the substrate's, from where a common vacuum level puts them."}, "search": ["the learned potential PET-MAD, with D3's dispersion, relaxed 64 placings of 2 pairs of endings, and has a work of separation of 1.47 J/m² for this one", "BiTaO₄ ends, before relaxing and in one cell of its face, in Bi, O₂ at 1.1 Å, O₂ at 2.3 Å, Ta₂ at 2.9 Å (the cut goes through a plane of Bi₂, and leaves it partly filled, with Bi)", "NiSi₃P₄(101) is made neutral by a partly filled outer plane, and ends, before relaxing and in 2 cells of its face, in Si, P₂ at 0.6 Å, Si₂ at 1.2 Å, P₂ at 1.7 Å"], "other_endings": ["in the same DFT with NiSi₃P₄ ending in Ni, P₂ at 0.6 Å, Si₂ at 1.2 Å, P₂ at 1.7 Å, which ranks 0.83 J/m² behind: valence offset +1.64 eV, conduction offset −1.66 eV, dipole +1.27 eV and work of separation 0.50 J/m², with a bare ionisation energy of 5.59 eV for NiSi₃P₄ and Ni–O nearest across (its joined cell's furthest atom, of Si, moved 1.20 Å; less sure, for next to no gap in the joined cell, states deep in a bare slab's gap, a rearranged joined cell and a rearranged bare slab)"], "bonding": "shortest distance across 1.61 Å (Si–O, the film's atom first); contacts within 1.17 times their covalent radii and 0.7 Å of both atoms' shortest: Si–O 3.6 per nm² at 1.61–1.67 Å, P–Bi 5.4 per nm² at 2.86–2.91 Å", "structure": {"cell_A": [[4.963, 0.0, 0.0], [0.0, 11.268, 0.0], [0.0, 0.0, 60.48]], "symbols": "Bi O O O O Ta Ta O O O O Bi Bi O O O O Ta Ta O O O O Bi Bi O O O O Ta Ta O O O O Bi Bi O O O O Ta Ta O O O O Bi Bi O O O O Ta Ta O O O O Bi Bi O O O O Ta Ta O O O O Bi Bi O O O O Ta Ta O O O O Bi Bi O O O O Ta Ta O O O O Bi Si P P Si Si P P Ni Ni P P Si Si P P Si Si P P Si Si P P Ni Ni P P Si Si P P Si Si P P Si Si P P Ni Ni P P Si Si P P Si Si P P Si Si P P Ni Ni P P Si Si P P Si Si P P Si Si P P Ni Ni P P Si Si P P Si", "substrate_atoms": 96, "positions_from_the_learned_potential_A": [[3.58, 4.12, 6.59], [0.3, 5.0, 7.31], [4.35, 2.3, 7.17], [2.44, 0.7, 8.42], [2.58, 3.68, 8.39], [3.71, 1.94, 8.97], [1.13, 4.87, 9.05], [4.94, 0.69, 9.73], [0.06, 3.45, 9.68], [2.02, 5.13, 10.84], [2.87, 2.34, 10.74], [3.6, 4.23, 11.93], [1.36, 1.41, 11.93], [2.92, 0.49, 13.08], [2.04, 3.31, 13.08], [4.93, 4.84, 14.23], [0.04, 2.02, 14.23], [1.24, 3.58, 14.87], [3.72, 0.76, 14.87], [2.52, 4.84, 15.52], [2.45, 2.02, 15.52], [4.52, 0.49, 16.67], [0.44, 3.31, 16.67], [3.84, 4.23, 17.81], [1.12, 1.41, 17.81], [0.44, 5.14, 18.96], [4.52, 2.33, 18.96], [2.45, 0.79, 20.11], [2.52, 3.61, 20.11], [3.72, 2.05, 20.75], [1.24, 4.87, 20.75], [0.04, 0.79, 21.4], [4.93, 3.61, 21.4], [2.04, 5.14, 22.55], [2.92, 2.33, 22.55], [3.6, 4.23, 23.69], [1.36, 1.41, 23.69], [2.91, 0.48, 24.83], [2.07, 3.32, 24.88], [4.93, 4.87, 25.98], [4.9, 2.14, 25.9], [1.24, 3.6, 26.64], [3.81, 0.79, 26.6], [2.44, 4.89, 27.25], [2.34, 1.97, 27.29], [4.66, 0.7, 28.32], [0.33, 3.4, 28.41], [1.64, 0.82, 29.08], [3.58, 9.75, 6.59], [0.3, 10.63, 7.31], [4.35, 7.93, 7.17], [2.44, 6.33, 8.42], [2.58, 9.31, 8.39], [3.71, 7.57, 8.97], [1.13, 10.5, 9.05], [4.94, 6.33, 9.73], [0.06, 9.09, 9.68], [2.02, 10.76, 10.84], [2.87, 7.98, 10.74], [3.6, 9.86, 11.93], [1.36, 7.04, 11.93], [2.92, 6.13, 13.08], [2.04, 8.94, 13.08], [4.93, 10.47, 14.23], [0.04, 7.66, 14.23], [1.24, 9.22, 14.87], [3.72, 6.4, 14.87], [2.52, 10.47, 15.52], [2.45, 7.66, 15.52], [4.52, 6.13, 16.67], [0.44, 8.94, 16.67], [3.84, 9.86, 17.81], [1.12, 7.04, 17.81], [0.44, 10.78, 18.96], [4.52, 7.96, 18.96], [2.45, 6.43, 20.11], [2.52, 9.24, 20.11], [3.72, 7.69, 20.75], [1.24, 10.5, 20.75], [0.04, 6.43, 21.4], [4.93, 9.24, 21.4], [2.04, 10.78, 22.55], [2.92, 7.96, 22.55], [3.6, 9.86, 23.69], [1.36, 7.04, 23.69], [2.93, 6.16, 24.87], [2.08, 8.93, 24.9], [4.9, 10.5, 25.97], [0.06, 7.65, 26.14], [1.23, 9.28, 26.66], [3.73, 6.34, 26.62], [2.41, 10.64, 27.33], [2.5, 7.68, 27.33], [4.47, 5.89, 28.54], [0.54, 9.06, 28.47], [1.38, 7.34, 29.28], [2.1, 1.58, 52.95], [4.3, 5.76, 53.1], [2.62, 10.92, 53.89], [3.55, 3.6, 52.55], [1.99, 9.55, 52.28], [4.96, 1.8, 52.02], [2.56, 7.21, 52.14], [3.47, 0.09, 51.67], [0.95, 5.78, 51.62], [2.24, 4.21, 50.8], [4.96, 9.8, 51.02], [1.11, 2.39, 50.17], [3.68, 8.0, 50.37], [2.5, 0.67, 49.75], [0.04, 6.29, 49.75], [1.16, 10.26, 49.13], [3.63, 4.67, 49.1], [4.92, 3.0, 48.37], [2.51, 8.61, 48.47], [3.66, 1.24, 47.9], [1.18, 6.88, 47.9], [4.89, 10.75, 47.3], [2.41, 5.12, 47.3], [3.65, 9.13, 46.71], [1.17, 3.5, 46.71], [2.41, 1.88, 46.12], [4.89, 7.51, 46.12], [1.18, 0.12, 45.53], [3.66, 5.75, 45.53], [2.5, 9.66, 45.0], [0.02, 4.03, 45.0], [1.19, 8.01, 44.34], [3.67, 2.37, 44.34], [0.02, 0.72, 43.67], [2.5, 6.35, 43.67], [3.66, 10.27, 43.15], [1.18, 4.63, 43.15], [4.89, 8.51, 42.55], [2.41, 2.87, 42.55], [3.65, 6.89, 41.96], [1.17, 1.25, 41.96], [2.41, 10.9, 41.37], [4.89, 5.27, 41.37], [1.18, 9.14, 40.78], [3.66, 3.51, 40.78], [2.5, 7.42, 40.25], [0.02, 1.79, 40.25], [1.19, 5.76, 39.59], [3.67, 0.13, 39.59], [0.02, 9.74, 38.92], [2.5, 4.11, 38.92], [3.66, 8.02, 38.4], [1.18, 2.39, 38.4], [4.89, 6.26, 37.8], [2.41, 0.63, 37.8], [3.65, 4.64, 37.21], [1.17, 10.28, 37.21], [2.41, 8.66, 36.62], [4.89, 3.02, 36.62], [1.18, 6.9, 36.03], [3.66, 1.26, 36.03], [2.49, 5.15, 35.52], [0.03, 10.82, 35.48], [1.19, 3.5, 34.8], [3.62, 9.16, 34.85], [4.93, 7.47, 34.25], [2.58, 1.89, 34.1], [3.65, 5.74, 33.68], [1.13, 0.23, 33.56], [0.0, 4.03, 32.95], [2.3, 9.62, 33.1], [3.77, 2.35, 32.34], [0.83, 8.16, 32.37], [2.41, 6.62, 32.03], [4.94, 0.61, 31.68], [1.38, 4.71, 31.16], [4.22, 9.77, 31.92], [2.93, 3.25, 30.48], [4.02, 7.82, 30.86], [4.61, 4.48, 29.4]], "relaxed_positions_A": [[3.58, 4.12, 6.59], [0.3, 5.0, 7.31], [4.35, 2.3, 7.17], [2.44, 0.7, 8.42], [2.58, 3.68, 8.39], [3.71, 1.94, 8.97], [1.13, 4.87, 9.05], [4.94, 0.69, 9.73], [0.06, 3.45, 9.68], [2.02, 5.13, 10.84], [2.87, 2.34, 10.74], [3.6, 4.23, 11.93], [1.36, 1.41, 11.93], [2.92, 0.49, 13.08], [2.04, 3.31, 13.08], [4.93, 4.84, 14.23], [0.04, 2.02, 14.23], [1.24, 3.58, 14.87], [3.72, 0.76, 14.87], [2.52, 4.84, 15.52], [2.45, 2.02, 15.52], [4.52, 0.49, 16.67], [0.44, 3.31, 16.67], [3.84, 4.23, 17.81], [1.12, 1.41, 17.81], [0.44, 5.14, 18.96], [4.52, 2.33, 18.96], [2.45, 0.79, 20.11], [2.52, 3.61, 20.11], [3.72, 2.05, 20.75], [1.24, 4.87, 20.75], [0.04, 0.79, 21.4], [4.93, 3.61, 21.4], [2.04, 5.14, 22.55], [2.92, 2.33, 22.55], [3.6, 4.23, 23.69], [1.36, 1.41, 23.69], [2.93, 0.49, 24.8], [2.06, 3.32, 24.85], [4.91, 4.84, 25.96], [4.91, 2.11, 25.86], [1.24, 3.54, 26.64], [3.81, 0.77, 26.64], [2.41, 4.87, 27.21], [2.36, 1.96, 27.27], [4.7, 0.71, 28.32], [0.26, 3.41, 28.38], [1.64, 0.86, 29.28], [3.58, 9.75, 6.59], [0.3, 10.63, 7.31], [4.35, 7.93, 7.17], [2.44, 6.33, 8.42], [2.58, 9.31, 8.39], [3.71, 7.57, 8.97], [1.13, 10.5, 9.05], [4.94, 6.33, 9.73], [0.06, 9.09, 9.68], [2.02, 10.76, 10.84], [2.87, 7.98, 10.74], [3.6, 9.86, 11.93], [1.36, 7.04, 11.93], [2.92, 6.13, 13.08], [2.04, 8.94, 13.08], [4.93, 10.47, 14.23], [0.04, 7.66, 14.23], [1.24, 9.22, 14.87], [3.72, 6.4, 14.87], [2.52, 10.47, 15.52], [2.45, 7.66, 15.52], [4.52, 6.13, 16.67], [0.44, 8.94, 16.67], [3.84, 9.86, 17.81], [1.12, 7.04, 17.81], [0.44, 10.78, 18.96], [4.52, 7.96, 18.96], [2.45, 6.43, 20.11], [2.52, 9.24, 20.11], [3.72, 7.69, 20.75], [1.24, 10.5, 20.75], [0.04, 6.43, 21.4], [4.93, 9.24, 21.4], [2.04, 10.78, 22.55], [2.92, 7.96, 22.55], [3.6, 9.86, 23.69], [1.36, 7.04, 23.69], [2.93, 6.15, 24.82], [2.07, 8.9, 24.86], [4.94, 10.5, 25.93], [0.05, 7.64, 26.13], [1.25, 9.29, 26.65], [3.74, 6.31, 26.58], [2.5, 10.56, 27.22], [2.49, 7.64, 27.28], [4.42, 5.89, 28.52], [0.6, 9.07, 28.46], [1.37, 7.31, 29.21], [2.07, 1.6, 52.92], [4.28, 5.78, 53.07], [2.59, 10.93, 53.86], [3.52, 3.62, 52.52], [1.96, 9.57, 52.24], [4.93, 1.82, 51.99], [2.53, 7.23, 52.11], [3.44, 0.1, 51.64], [0.92, 5.79, 51.58], [2.21, 4.23, 50.77], [4.93, 9.81, 50.98], [1.08, 2.41, 50.14], [3.65, 8.02, 50.33], [2.47, 0.68, 49.72], [0.01, 6.31, 49.72], [1.13, 10.28, 49.09], [3.6, 4.69, 49.07], [4.89, 3.02, 48.34], [2.49, 8.63, 48.44], [3.63, 1.26, 47.87], [1.15, 6.89, 47.87], [4.86, 10.77, 47.27], [2.38, 5.13, 47.27], [3.62, 9.15, 46.68], [1.14, 3.51, 46.68], [2.38, 1.89, 46.09], [4.86, 7.53, 46.09], [1.15, 0.13, 45.49], [3.63, 5.77, 45.49], [2.47, 9.68, 44.97], [-0.01, 4.05, 44.97], [1.16, 8.03, 44.3], [3.64, 2.39, 44.3], [-0.01, 0.74, 43.64], [2.47, 6.37, 43.64], [3.63, 10.28, 43.12], [1.15, 4.65, 43.12], [4.86, 8.52, 42.52], [2.38, 2.89, 42.52], [3.62, 6.9, 41.93], [1.14, 1.27, 41.93], [2.38, 10.92, 41.34], [4.86, 5.28, 41.34], [1.15, 9.16, 40.74], [3.63, 3.52, 40.74], [2.47, 7.44, 40.22], [-0.01, 1.8, 40.22], [1.16, 5.78, 39.55], [3.64, 0.15, 39.55], [-0.01, 9.76, 38.89], [2.47, 4.13, 38.89], [3.63, 8.04, 38.36], [1.15, 2.41, 38.36], [4.86, 6.28, 37.77], [2.38, 0.65, 37.77], [3.62, 4.66, 37.18], [1.14, 10.29, 37.18], [2.38, 8.67, 36.59], [4.86, 3.04, 36.59], [1.15, 6.91, 35.99], [3.63, 1.28, 35.99], [2.46, 5.17, 35.49], [-0.0, 10.84, 35.43], [1.17, 3.51, 34.77], [3.59, 9.18, 34.82], [4.91, 7.5, 34.21], [2.54, 1.91, 34.05], [3.62, 5.75, 33.66], [1.12, 0.24, 33.53], [-0.04, 4.02, 32.95], [2.3, 9.65, 33.04], [3.73, 2.37, 32.29], [0.81, 8.18, 32.33], [2.38, 6.61, 31.99], [4.94, 0.67, 31.64], [1.26, 4.71, 31.17], [4.24, 9.79, 31.82], [2.8, 3.24, 30.47], [4.03, 7.8, 30.83], [4.51, 4.47, 29.37]], "largest_force_eV_per_A": 0.062}, "notes_on_the_results": {"warnings": ["BiTaO₄'s bare levels, and so the dipole, are those of its partly filled plane, and may be far from a real surface's. So may the line-up, where the crystals hardly bond.", "Alone, the slab of NiSi₃P₄ has states deep in its gap, as a face that isn't fully reconstructed does. Its bare levels, the dipole and the work may therefore be far from a real surface's, and so may the line-up where the crystals hardly bond.", "The joined cell has next to no gap in r²SCAN, so the offsets depend on how the states there are filled.", "The joined cell has rearranged, moving an atom of Si in NiSi₃P₄ by 2.7 Å, and another search could end elsewhere.", "The crystals have begun to react or mix, and the values include that. These atoms have lost at least half of their shortest bonds to their own crystal, and are bonded to the other: 1 Si of NiSi₃P₄ (from P to O).", "Alone, the slab of NiSi₃P₄ has rearranged, moving an atom of Si by 1.3 Å. Its bare levels are that slab's, and the work is measured against it."]}, "run_times": ["structure search with the learned potential PET-MAD and D3 (176 atoms): 680 s on 16 vCPUs (AMD EPYC).", "r²SCAN+rVV10 potentials and edges of a bulk crystal in our DFT code, 2 runs (8 to 24 atoms): 6 to 7 s each on 16 vCPUs (AMD EPYC, Intel Xeon).", "HSE06 band edges of a bulk crystal in our DFT code (24 atoms): 16 s on 60 vCPUs (AMD EPYC).", "HSE06 band edges of a bulk crystal in our DFT code (8 atoms): 8 s on 16 vCPUs (AMD EPYC).", "r²SCAN+rVV10 relaxation of a slab in our DFT code, 5 runs (80 to 176 atoms): 106 to 2,335 s each on 16 vCPUs (AMD EPYC, Intel Xeon).", "r²SCAN+rVV10 single point of a slab in our DFT code, 5 runs (80 to 176 atoms): 33 to 337 s each on 16 vCPUs (AMD EPYC, Intel Xeon)."]}